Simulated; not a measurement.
{"formula": "Ra3Hf2O7", "space_group": "I4/mmm", "property": "Bader charges", "method": {"name": "r²SCAN, with Bader's analysis of the density", "program": "our DFT code", "known_error": "In our tests on over 100 crystals, our DFT code's and VASP's mean charges of an element differed by 0.01 e in the median, and by about 0.3 e at most, in perchlorates, where our DFT code's match a calculation with all the electrons."}, "notes": ["A Bader charge is not an oxidation state: in a salt it's usually smaller, and in an alloy it also counts how the atoms share the space.", "Our own script averages the atoms' charges, and gives any maximum of the density on a bond between two like atoms of a non-metal or metalloid to those atoms.", "The values leave out spin–orbit coupling.", "The remaining notes are on the crystal's structure and ground state.", "Nearly all the compounds of Ra from which the hull is built are copies of like elements' compounds, so a missing competing phase is likelier than usual.", "The gap in r²SCAN is typically 20 to 30% too narrow, by our tests."], "structure": {"cell": {"a": 4.215, "c": 22.389}, "sites": [["Ra", "2a", 0, 0, 0], ["Ra", "4e", 0, 0, 0.1856], ["Hf", "4e", 0, 0, 0.4046], ["O", "2b", 0, 0, 0.5], ["O", "4e", 0, 0, 0.312], ["O", "8g", 0, 0.5, 0.095]], "relaxed_in": "r²SCAN", "starting_structure": "a guess, made by putting other elements into another crystal's structure, with its cell estimated from like compounds, by learned potentials and a fit to DFT's volumes"}, "values": {"mean_charges_e": {"Ra": 1.59, "Hf": 2.66, "O": -1.44}, "mean_basin_volumes_Å3": {"Ra": 26.4, "Hf": 9.9, "O": 14.3}}, "ground_state": {"method": "r²SCAN", "program": "our DFT code", "energy_above_hull_meV_per_atom": 0, "magnetic_order": "none"}, "run_times": {"this_property": ["Our DFT code, r²SCAN single point with Bader charges (12 atoms, 243 k-points): 29 s on 4 vCPUs (Intel Xeon)."]}}